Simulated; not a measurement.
{"film": "amorphous In–Ga–Zn oxide (In:Ga:Zn = 3:1:1)", "defect": "an added N₂ molecule", "series": "N₂ molecules in amorphous In–Ga–Zn oxide (In:Ga:Zn = 3:1:1), from site to site", "method": "Plane-wave PAW DFT in our DFT code, at the one k-point (¼, ¼, ¼) and at the film's own fixed lattice. r²SCAN found the structures, with the middle of a smooth cutoff at 330 eV in the searches and then at 540 eV. HSE06, DD-PBE0 and HISS are single points at those structures, at 510 eV. DD-PBE0 has 1/ε∞ = 0.26 of exact exchange, by the film's calculated ε∞, and HISS is a double range-separated hybrid. An even number of electrons was relaxed without spin, and then tested for a lower magnetic state in r²SCAN, but not in the hybrids. \"HSE06, relaxed\" is no single point, but has each structure converged again in HSE06. At each charge DFT relaxed starting structures about the site. Where a first round of those gave a form of the wanted sort, with an even number of electrons, a learned potential proposed more. The lowest form of that sort was taken, which needn't be the lowest in the cell. Where hops were searched, it then settled, step by step, into any lower minimum that it reaches with its charge kept, either over less than 0.2 eV or, if that minimum is no hop away, by a way no higher than its lowest hop. The film wasn't annealed about it. Only whole, neutral N₂ was searched. The first starts lay within about 3.5 Å of the chosen O, and were followed wherever they relaxed to. No dispersion correction was added, which would lower a molecule's energy in the film. Its turning and rattling are treated as harmonic vibrations, which is crude in a wide void. A hop moves the defect by over 1.5 Å, or changes which anions are bonded to each other. It keeps its charge all the way, and in r²SCAN has a barrier back of at least 0.15 eV. Ways on which the charge leaves for a band weren't aimed at, and don't count. A hop may only cross the void that it's in, and leaving that can take several times as much, so the lowest doesn't show how mobile it is. It starts beside its cell's widest void, so the barriers to leaving that are probably higher than those between narrower places. A hop's barrier is r²SCAN's highest saddle over the start, with no zero-point energy or correction for images. Where it has several, those within 0.1 eV of that one were tested too, and some lower ones, as where its prefactor is large. Its rate adds the waiting time over any of them that lengthens the wait by a quarter or more in some method. An untested one may still be the slowest. A rate is along that one way, and counts no time in any minimum but the start. A hop's end may fall further. A single hop may be undone, so these aren't the activation energies of diffusion. Climbing-image nudged elastic bands (NEBs) ran towards the likeliest neighbouring minima. A saddle was sought at each hump, and any that converged was relaxed down both sides, until saddles, or NEBs with no hump, joined the two ends, or a few rounds had run. The lowest hops found are given, with each sort of end in turn. Rates are from harmonic transition-state theory with quantum modes and no thermal expansion, times Skodje and Truhlar's tunnelling factor for a parabolic barrier. A prefactor is one saddle's rate divided by exp(−barrier/kT), so it includes the zero-point energy, which the barrier leaves out. Every method's rate has r²SCAN's prefactor, in which any other mode within 15 cm⁻¹ of zero counts as 15. The modes are the whole cell's, at the lower cutoff. Structures and charges are r²SCAN's. A way that was still unjoined after a few rounds of NEBs was dropped, unless those put it under every joined hop, in which case more were run. In, Ga and Zn count as bonded to O, F or N within 2.65, 2.35 and 2.5 Å, and to Cl within 0.35 more. Two anions are bonded within 2.1 Å, or 2.3 with Cl. A metal's count of O leaves out an added O₂. Its bond to O is broken or made if it passes that length by 0.15 Å on both sides.", "film's_making": "The film is modelled by 8 cubic, periodic and stoichiometric cells of 168 atoms, with no surface and no hydrogen of their own. A learned potential cooled each from a melt, at 10 K/ps from 1,900 to 700 K, at no pressure. r²SCAN relaxed the cells to zero pressure, though a cube keeps a shear stress of about 1 GPa, and aged them: it put a vacancy (neutral, and +2) or a proton at each O, or a hydride beside each metal atom, relaxed, undid that and relaxed again, and kept any form that was over 0.04 eV lower with no O–O or metal–metal bond. A wider search can still find lower ones. A sputtered or ALD film isn't made so, and its structure may differ.", "known_errors": "At 14 sites of seven such defects in two compositions, r²SCAN's search was repeated with about twice the starts and paths. Two, of F and Cl in an O's place, found lower starts and hadn't ended. Of the others' 14 lowest barriers, eight stayed within 0.05 eV, and six fell, by 3 to 23%, so a lower hop is often missed. Converged again in cells four times as large, in r²SCAN at the lower cutoff, 13 barriers moved by 0.06 eV (root mean square; 4% of their mean), and one of them by about 20%. Another, which moves 26 atoms, didn't converge there. At the same structures, 94 r²SCAN barriers, none of them O₂'s, differed in VASP by 0.05 eV (root mean square; 4% of their mean), and the oxide ion's by 9%. Against the RPA at the same structures, 131 barriers of F, Cl, N₂ and the oxide ion differed by 8% in r²SCAN, 4% in HSE06, 5% in DD-PBE0 and 14% in HISS (root mean squares, over their mean of 1.3 eV). These defects' prefactors weren't tested, and nor was the harmonic approximation.", "lab_check": "We know of no measured barrier or rate that is surely this defect's, so these values are unchecked.", "cell": {"atoms": "In42 Ga14 Zn14 O98", "side_Å": 13.0, "film's_density_g/cm³": 6.27}, "site": "cell 3, site 85, an O that was chosen beside its cell's widest void", "charges": [{"charge": "0", "start": {"it_is": "an N₂ molecule", "bonds": ["N–N at 1.095 Å"], "its_anions": [{"atom": "N", "its_metals_(and_how_many_O_each_has)": "none", "Bader_charge_e": -0.04}, {"atom": "N", "its_metals_(and_how_many_O_each_has)": "none", "Bader_charge_e": -0.04}]}, "search": "12 relaxations at neighbouring places, 15 NEBs and 9 saddles, some of which may be the same", "hops": [{"hop": "N₂ moves to another place", "its_move_Å": 4.15, "saddles_on_the_way": 3, "at_the_highest": "a rearrangement on the way", "film's_change": {"furthest_move": "N by 4.47 Å", "move_over_0.5_Å": "2 N, 1 Zn, 1 In and 4 O", "bonds_broken": "2 In–O and 1 Zn–O", "bonds_made": "3 In–O, 1 Ga–O and 1 Zn–O"}, "saddle": {"its_unstable_mode_moves_most": "O", "bonds": ["N–N at 1.101 Å"], "its_anions": [{"atom": "N", "its_metals_(and_how_many_O_each_has)": "In at 2.35 Å (5 O)", "Bader_charge_e": -0.08}, {"atom": "N", "its_metals_(and_how_many_O_each_has)": "Zn at 2.25 Å (4 O), In at 2.57 Å (5 O)", "Bader_charge_e": -0.1}], "moving_O's_metals": "Ga at 1.98 Å (5 O), In at 2.06 Å (5 O), In at 2.22 Å (5 O)", "atoms_within_3.5_Å_of_the_moving_O_xyz": "O 0.00 0.00 0.00; Ga 0.64 1.43 1.21; In -2.05 -0.18 0.16; In 2.03 -0.81 -0.41; N -0.94 -0.46 -2.13; O 2.25 1.18 0.38; O -1.23 1.74 1.47; O 0.57 0.26 2.68; O 1.43 -2.39 0.87; N -1.16 -1.54 -2.20; Zn 0.64 1.06 -2.66; O -1.80 -1.19 2.01; In 0.22 -1.80 2.39; O 1.69 -0.66 -2.44; Zn -1.39 0.50 3.07", "imaginary_wavenumber_cm⁻¹": 67}, "end": {"it_is": "an N₂ molecule", "bonds": ["N–N at 1.101 Å"], "its_anions": [{"atom": "N", "its_metals_(and_how_many_O_each_has)": "Zn at 2.32 Å (5 O)", "Bader_charge_e": -0.07}, {"atom": "N", "its_metals_(and_how_many_O_each_has)": "In at 2.37 Å (5 O)", "Bader_charge_e": -0.11}]}, "end_over_the_start_eV": {"r²SCAN": 2.22, "HSE06": 2.3, "DD-PBE0": 2.3, "HISS": 2.34, "HSE06, relaxed": 2.31}, "barrier_eV": {"r²SCAN": 2.59, "HSE06": 2.66, "DD-PBE0": 2.66, "HISS": 2.65, "HSE06, relaxed": 2.66}, "barrier's_range_across_methods": {"eV": 0.07, "percent_of_their_mean": 3}, "zero-point_change_eV": 0.07, "rates": {"100 °C": {"prefactor_THz": 0.014, "log10_of_the_rate_per_second": {"r²SCAN": -24.9, "HSE06": -25.8, "DD-PBE0": -25.7, "HISS": -25.7, "HSE06, relaxed": -25.8}, "range_in_decades": 1.0}, "250 °C": {"prefactor_THz": 0.017, "log10_of_the_rate_per_second": {"r²SCAN": -14.7, "HSE06": -15.4, "DD-PBE0": -15.4, "HISS": -15.3, "HSE06, relaxed": -15.4}, "range_in_decades": 0.7}, "400 °C": {"prefactor_THz": 0.018, "log10_of_the_rate_per_second": {"r²SCAN": -9.1, "HSE06": -9.6, "DD-PBE0": -9.6, "HISS": -9.6, "HSE06, relaxed": -9.7}, "range_in_decades": 0.5}}}], "barriers_of_the_other_hops_that_were_found,_in_r²SCAN_at_the_lower_cutoff_eV": [3.03, 4.32]}], "note_on_the_runs": "A run of rough relaxations has up to four, with the time of all and the steps of the longest.", "run_times": ["rough r²SCAN relaxations of a search, in our DFT code, 3 runs (170 atoms): 665 to 1,523 s each on 4 vCPUs (AMD EPYC, Intel Xeon).", "rough r²SCAN bands, with their saddles and descents, in our DFT code, 15 runs (170 atoms): 163 to 9,031 s each on 4 vCPUs (AMD EPYC, Intel Xeon).", "r²SCAN saddle search and single point, in our DFT code (170 atoms): 342 s on 8 vCPUs (Intel Xeon).", "single points in HSE06, DD-PBE0, HISS, with the search for lower states, in our DFT code, 2 runs (170 atoms): 45 to 78 s each on one H100.", "HSE06 saddle search and single point, in our DFT code (170 atoms): 39 s on one H100.", "r²SCAN relaxation and single point, in our DFT code (170 atoms): 296 s on 8 vCPUs (Intel Xeon).", "HSE06 relaxation and single point, in our DFT code (170 atoms): 35 s on one H100.", "the whole cell's rough r²SCAN force constants, by finite differences, in our DFT code, 2 runs (170 atoms): 207 to 225 s each on one H100."]}